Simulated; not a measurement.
{"formula": "Y5RuSi2", "space_group": "Pbam", "property": "plasma frequency and Fermi velocity", "method": {"name": "r²SCAN", "program": "The DFT code and BoltzTraP2 26.3.1", "known_error": "In our tests on 28 metals, its plasma frequencies missed the measured ones by 13% in the median and were mostly too high, most of all in the magnets Fe and FeSn, at 1.7 and 2.6 times the measured."}, "notes": ["BoltzTraP2 interpolated the bands from 255 irreducible k-points. The sums over the Fermi surface are at 300 K, without spin–orbit coupling. The plasma frequency is Drude's, unscreened. All electrons are taken to have one mean free path λ, which isn't calculated. Correlations that make electrons heavier are left out.", "These are the figures of the magnetic order that is given, and can change much with that order."], "caution": "The crystal's structure or ground state is in some doubt; see the notes after the results.", "structure": {"cell": {"a": 7.698, "b": 11.704, "c": 4.377}, "sites": [["Y", "2a", 0, 0, 0], ["Y", "4g", 0.1491, 0.2953, 0], ["Y", "4h", 0.1906, 0.576, 0.5], ["Ru", "2c", 0, 0.5, 0], ["Si", "4h", 0.0661, 0.8301, 0.5]], "relaxed_in": "r²SCAN", "starting_structure": "a guess, made by putting other elements into a known structure and scaling its cell"}, "values": {"plasma_frequency_eV": 1.96, "rms_fermi_velocity_1e5_m_per_s": 2.25, "resistivity_times_mean_free_path_1e-16_ohm_m2": 31.4, "lowest_plasma_frequency_eV": 1.7, "highest_plasma_frequency_eV": 2.35, "resistivity_times_mean_free_path_along_best_axis_1e-16_ohm_m2": 22.5, "resistivity_times_mean_free_path_along_worst_axis_1e-16_ohm_m2": 39.5, "spin_polarisation_of_current_percent": 21}, "ground_state": {"method": "r²SCAN", "program": "dft", "energy_above_hull_meV_per_atom": 32, "magnetic_order": "ferromagnetic", "kind_of_order_is_decided_in_this_method": false}, "notes_on_the_results": {"notes": ["The plasma frequency is 2.35 eV along c, 1.75 along a and 1.70 along b, with a root mean square of 1.96.", "The resistivity times λ is 22.5 × 10⁻¹⁶ Ω m² along c, 38.6 along b and 39.5 along a, with a harmonic mean of 31.4.", "The mean plasma frequency is 1.52 eV for the majority spin and 1.23 eV for the minority spin, which add in squares. In these sums the two spins have 0.40 and 0.31 states per eV and atom, with root-mean-square velocities of 2.33 and 2.15 × 10⁵ m/s. With one relaxation time, the current's spin polarisation is 21%, in favour of the majority spin.", "The remaining notes are on the crystal's structure and ground state.", "The magnetic order is undecided, since no order with opposed spins was tried. DFT often gives a metal weak moments that the real one lacks, so this one's may not be real."]}, "run_times": {"this_property": ["r²SCAN single point with band energies, 5 runs (16 atoms, 240 k-points, spin-polarised): from 27 s (bands at 45 k-points) to 2.8 min (bands at 255 k-points) on 16 vCPUs, summing to 9.9 min.", "BoltzTraP2, band interpolation and Boltzmann transport, 3 runs (16 atoms, 17 bands): from 4 s (45 irreducible k-points) to 5 s (255 irreducible k-points) on 4 vCPUs (AMD EPYC), summing to 13 s.", "Together these used 2.6 vCPU-hours."]}}